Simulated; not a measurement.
{"formula": "SrPdIn2Si", "space_group": "I4mm", "property": "orbital make-up of the electronic states", "method": {"name": "r²SCAN, with Löwdin's projections of the states", "program": "our DFT code", "known_error": "In our tests on 61 crystals, our DFT code and VASP agreed within 0.05 eV on a centre and 1 point on a share nine times in ten, but another choice of orbitals often changes a share by 10 to 60% of itself, and typically moves a centre by 0.1 eV, or by 0.3 for an early metal's d and 0.7 for a metal's p."}, "notes": ["Our DFT code projects the states on free atoms' orbitals, made orthogonal by Löwdin's method, and our own script averages over energy, so counts and shares are approximate.", "A shell's centre is the mean energy of the middle 80% of its filled states, over all its element's atoms, and its marks are the means around their 10% and 90% points. Its count includes its share of the bonds, so a formally empty shell has one too.", "Energies are from the Fermi level, and states are counted down to −12 eV, or −17 for In 5s, In 5p and Si 3p. A shell may have gaps between its marks, so its centre is a mean and needn't be a level. Weight in a distant band can pull a mark far out, and the centre too.", "Densities of states are of both spins, and are converged to about 5%, except beside narrow peaks and in dips. Those at the Fermi level are averaged over about 0.1 eV, so beside a steep edge they take in its tail.", "The rest of the states lies in shells that aren't named, such as most elements' outer s, or in no orbital, as between the atoms. Most metals' empty p shells aren't projected on, so their neighbours' counts and shares take in part of that weight.", "The empty d shell of Sr is projected on for the shares, and not for the counts.", "The d shell of Sr is wide enough to take in part of the neighbours' states, so its weight at the Fermi level can be too high.", "These states are calculated without spin–orbit coupling, which would split In 5p."], "values": {"filled_shells": {"Pd 4d": {"electrons_per_atom": 9.4, "centre_eV": -3.28, "lower_mark_eV": -4.4, "upper_mark_eV": -2.0}, "In 5s": {"electrons_per_atom": 1.2, "centre_eV": -5.67, "lower_mark_eV": -9.3, "upper_mark_eV": -1.4}, "In 5p": {"electrons_per_atom": 2.1, "centre_eV": -3.33, "lower_mark_eV": -8.0, "upper_mark_eV": -0.6}, "Si 3p": {"electrons_per_atom": 3.1, "centre_eV": -2.69, "lower_mark_eV": -6.0, "upper_mark_eV": -0.7}}, "states_at_the_fermi_level_per_eV_per_atom": 0.36, "mean_states_per_eV_per_atom_in_ranges_from_the_fermi_level": {"−1.5 to 0 eV": 0.43, "−0.3 to 0 eV": 0.36, "0 to 0.3 eV": 0.35, "0 to 1.5 eV": 0.29}, "shares_at_the_fermi_level_percent": {"In 5p": 30, "Si 3p": 24, "Sr 4d": 16, "Pd 4d": 11, "In 5s": 11, "the rest": 8}, "states_at_the_fermi_level_per_eV_per_atom_of_its_element": {"Sr 4d": 0.29, "Pd 4d": 0.2, "In 5s": 0.098, "In 5p": 0.27, "Si 3p": 0.43}}, "structure": {"cell": {"a": 4.449, "c": 11.624}, "sites": [["Sr", "2a", 0, 0, 0], ["Pd", "2a", 0, 0, 0.3873], ["In", "4b", 0, 0.5, 0.249], ["Si", "2a", 0, 0, 0.5917]], "relaxed_in": "r²SCAN", "starting_structure": "a guess, made by putting other elements into a known structure and scaling its cell"}, "ground_state": {"method": "r²SCAN", "program": "our DFT code", "energy_above_hull_meV_per_atom": 21, "magnetic_order": "none"}, "notes_on_the_results": {"notes": ["Within 1.5 eV of the Fermi level the density of states, per eV and atom and averaged over about 0.1 eV, is highest (0.53) at −1.20 eV. Within 1.5 eV of the Fermi level it is lowest (0.20) at +1.40 eV."]}, "run_times": {"this_property": ["Our DFT code, r²SCAN single point with density of states, 2 runs (5 atoms, 9×9×9 k-mesh, 16×16×16 k-mesh for the density of states): 61 to 63 s each on 4 vCPUs (AMD EPYC).", "Of these, the runs added for the analysis of the shells (methods run: r²SCAN) used 4.1 vCPU-minutes.", "Of these, the runs added for the analysis of the Fermi level (methods run: r²SCAN) used 4.2 vCPU-minutes.", "A calculation may also rest on runs that weren't added for it."]}}